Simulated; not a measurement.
{"formula": "Hf3TaB4", "space_group": "Pm", "property": "orbital make-up of the electronic states", "method": {"name": "r²SCAN, with Löwdin's projections of the states", "program": "our DFT code", "known_error": "In our tests on 61 crystals, our DFT code and VASP agreed within 0.05 eV on a centre and 1 point on a share nine times in ten, but another choice of orbitals often changes a share by 10 to 60% of itself, and typically moves a centre by 0.1 eV, or by 0.3 for an early metal's d and 0.7 for a metal's p."}, "notes": ["Our DFT code projects the states on free atoms' orbitals, made orthogonal by Löwdin's method, and our own script averages over energy, so counts and shares are approximate.", "A shell's centre is the mean energy of the middle 80% of its filled states, over all its element's atoms, and its marks are the means around their 10% and 90% points. Its count includes its share of the bonds, so a formally empty shell has one too.", "Energies are from the Fermi level, and states are counted down to −17 eV. A shell may have gaps between its marks, so its centre is a mean and needn't be a level. Weight in a distant band can pull a mark far out, and the centre too.", "Densities of states are of both spins, and are converged to about 5%, except beside narrow peaks and in dips. Those at the Fermi level are averaged over about 0.1 eV, so beside a steep edge they take in its tail.", "The rest of the states lies in shells that aren't named, such as most elements' outer s, or in no orbital, as between the atoms. Most metals' empty p shells aren't projected on, so their neighbours' counts and shares take in part of that weight.", "These states are calculated without spin–orbit coupling, which would split Hf 5d and Ta 5d."], "values": {"filled_shells": {"Hf 5d": {"electrons_per_atom": 3.0, "centre_eV": -2.43, "lower_mark_eV": -7.0, "upper_mark_eV": -0.5}, "Ta 5d": {"electrons_per_atom": 3.8, "centre_eV": -2.49, "lower_mark_eV": -6.5, "upper_mark_eV": -0.5}, "B 2p": {"electrons_per_atom": 2.6, "centre_eV": -3.61, "lower_mark_eV": -7.8, "upper_mark_eV": -1.4}}, "states_at_the_fermi_level_per_eV_per_atom": 0.34, "mean_states_per_eV_per_atom_in_ranges_from_the_fermi_level": {"−1.5 to 0 eV": 0.49, "−0.3 to 0 eV": 0.36, "0 to 0.3 eV": 0.33, "0 to 1.5 eV": 0.24}, "shares_at_the_fermi_level_percent": {"Hf 5d": 60, "Ta 5d": 23, "B 2p": 12, "the rest": 5}, "states_at_the_fermi_level_per_eV_per_atom_of_its_element": {"Hf 5d": 0.55, "Ta 5d": 0.64, "B 2p": 0.083}}, "structure": {"cell": {"a": 4.866, "b": 3.183, "c": 6.426, "beta": 90.68}, "sites": [["Hf", "1a", 0, 0, 0], ["Hf", "1a", 0.2516, 0, 0.4936], ["Hf", "1b", 0.5031, 0.5, 0.8498], ["Ta", "1b", 0.7499, 0.5, 0.3529], ["B", "1a", 0.4796, 0, 0.1472], ["B", "1a", 0.7761, 0, 0.6385], ["B", "1b", 0.2898, 0.5, 0.2029], ["B", "1b", 0.9693, 0.5, 0.6975]], "relaxed_in": "r²SCAN", "starting_structure": "a guess, made by putting other elements into another crystal's structure, and relaxing or resizing it with learned potentials"}, "ground_state": {"method": "r²SCAN", "program": "our DFT code", "energy_above_hull_meV_per_atom": 12, "magnetic_order": "none"}, "notes_on_the_results": {"notes": ["Within 1.5 eV of the Fermi level the density of states, per eV and atom and averaged over about 0.1 eV, is highest (0.64) at the lower end of that range. Within 1.5 eV of the Fermi level it is lowest (0.19) at +1.00 eV."]}, "run_times": {"this_property": ["Our DFT code, r²SCAN single point with density of states (8 atoms, 462 k-points, 2,940-point k-mesh for the density of states): 44 s on 16 vCPUs (AMD EPYC)."]}}